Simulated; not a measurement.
{"formula": "FrCuNpSe3", "space_group": "Cmcm", "property": "orbital make-up of the electronic states", "method": {"name": "r²SCAN+rVV10, with Löwdin's projections of the states", "program": "our DFT code", "known_error": "In our tests on 61 crystals, our DFT code and VASP agreed within 0.05 eV on a centre and 1 point on a share nine times in ten, but another choice of orbitals often changes a share by 10 to 60% of itself, and typically moves a centre by 0.1 eV, or by 0.3 for an early metal's d and 0.7 for a metal's p."}, "notes": ["Our DFT code projects the states on free atoms' orbitals, made orthogonal by Löwdin's method, and our own script averages over energy, so counts and shares are approximate.", "A shell's centre is the mean energy of the middle 80% of its filled states, over all its element's atoms, and its marks are the means around their 10% and 90% points. Its count includes its share of the bonds, so a formally empty shell has one too.", "Energies are from the valence-band top, and states are counted down to −12 eV, or −17 for Np 6d and Se 4p. A shell may have gaps between its marks, so its centre is a mean and needn't be a level. Weight in a distant band can pull a mark far out, and the centre too.", "In reality the 5f states of Np are much changed by spin–orbit coupling and by correlation, which are left out, so their figures are only a rough guide.", "The shares of the highest filled and the lowest empty state are means over any states that are degenerate with them. Those within 0.3 eV can differ, since a flatter band nearby can outweigh that state.", "The rest of the states lies in shells that aren't named, such as most elements' outer s, or in no orbital, as between the atoms. Most metals' empty p shells aren't projected on, so their neighbours' counts and shares take in part of that weight.", "The d shell of Np is wide enough to take in part of the neighbours' states, so its weight in the filled states can be too high.", "These states are calculated without spin–orbit coupling, which would split Se 4p.", "The remaining notes are on the crystal's structure and ground state.", "Nearly all the compounds of Fr from which the hull is built are copies of like elements' compounds, so a missing competing phase is likelier than usual.", "A partly filled 5f shell has several states in r²SCAN, and a calculation can end in one that is up to 0.1 eV per atom above the lowest, with another gap and another ranking of the magnetic orders.", "The ground state's moments on neptunium are the spins alone, without the orbital moments that spin–orbit coupling brings. The real moments on neptunium, and their order, may be quite different, or they may vanish.", "r²SCAN puts the filled 5f levels of neptunium too high and the empty ones too low, so the real gap may be much wider than r²SCAN's.", "r²SCAN+rVV10 can choose the wrong magnetic order, or give one to a crystal that really has none."], "structure": {"cell": {"a": 4.129, "b": 16.037, "c": 10.698}, "sites": [["Fr", "4c", 0, 0.2588, 0.25], ["Cu", "4c", 0, 0.5344, 0.25], ["Np", "4a", 0, 0, 0], ["Se", "4c", 0, 0.9469, 0.25], ["Se", "8f", 0, 0.3849, 0.5587]], "relaxed_in": "r²SCAN+rVV10", "starting_structure": "a guess, made by putting other elements into another crystal's structure, with its cell estimated from like compounds, by learned potentials and a fit to DFT's volumes"}, "values": {"filled_shells": {"Cu 3d": {"electrons_per_atom": 9.7, "centre_eV": -1.75, "lower_mark_eV": -3.0, "upper_mark_eV": -0.5}, "Np 6d": {"electrons_per_atom": 2.4, "centre_eV": null, "lower_mark_eV": null, "upper_mark_eV": -1.0}, "Np 5f": {"electrons_per_atom": 4.0, "centre_eV": -0.77, "lower_mark_eV": -1.9, "upper_mark_eV": -0.2}, "Se 4p": {"electrons_per_atom": 4.6, "centre_eV": -2.3, "lower_mark_eV": -3.9, "upper_mark_eV": -0.5}}, "shares_within_0.3_eV_of_the_valence_band_top_percent": {"Se 4p": 40, "Np 5f": 30, "Cu 3d": 26, "Np 6d": 2, "the rest": 3}, "shares_within_0.3_eV_of_the_conduction_band_bottom_percent": {"Np 5f": 81, "Se 4p": 10, "Np 6d": 3, "Cu 3d": 2, "the rest": 3}, "shares_of_the_highest_filled_state_percent": {"Se 4p": 40, "Cu 3d": 32, "Np 5f": 27, "the rest": 2}, "shares_of_the_lowest_empty_state_percent": {"Np 5f": 87, "Se 4p": 6, "Np 6d": 4, "the rest": 3}}, "ground_state": {"method": "r²SCAN+rVV10", "program": "our DFT code", "energy_above_hull_meV_per_atom": 0, "magnetic_order": "antiferromagnetic"}, "notes_on_the_results": {"notes": ["Part of Np 6d lies far down, among the s bands, which pull its lower mark down to −12.4 eV, and can pull its centre too, which comes out at −3.88 eV, so neither is given as a value."]}, "run_times": {"this_property": ["Our DFT code, r²SCAN+rVV10 single point with density of states (12 atoms, 192 k-points, 1,176-point k-mesh for the density of states, spin-polarised): 5.8 min on 16 vCPUs (Intel Xeon)."]}}